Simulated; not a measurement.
{"material": "Pm-3m ThTe(100) on I-4 ZnGa₂Se₄(100)", "family": "metals on semiconductors and insulators", "design": {"substrate": "ZnGa2Se4", "film": "ThTe", "fit": 1}, "method": "One abrupt interface between two stoichiometric slabs in vacuum, at 0 K, with the film strained to the substrate. Indices are on the axes of each space group's standard setting. Each crystal was relaxed beforehand in r²SCAN+rVV10 in VASP. The learned potential PET-MAD ranked its faces and endings, and with D3 chose the arrangement, and but for magnetic metals and some other magnets set the film's thinning and inner displacements and each slab's far face, which DFT holds as they are. r²SCAN+rVV10 in our DFT code (PAW, 480 eV, dipole correction) relaxed up to 6 Å on each side of the interface, and the same atoms of each slab alone, for up to three pairs of endings. The values are those of the pair with the highest work of separation less the cost of its two cuts, which is the potential's less what the bare slabs gain in DFT. Band edges are those of the unstrained bulk crystals in HSE06, plus any spin–orbit shift from r²SCAN in VASP, lined up by the atoms' potentials in each slab's middle, and followed to the interface along any field there.", "check_against_measurements": {"summary": "The barriers were compared with published measurements on 249 pairs, whatever face was measured and with a pair's two barriers related by its measured gap, and were 0.45 eV off for electrons and 0.53 for holes (root mean square), with the largest misses on wide gaps. Their differences between two substrates under one metal beat predicting none, though for electrons only narrowly without the gaps of over 5 eV, but those between two metals on one substrate didn't: they were 0.44 eV off against 0.38, though 70% of those measured at 0.2 eV or more had the right sign. The works were compared with those of 62 pairs, mostly from liquid drops on ceramics or glass and then raised by 28% (the median by which the solid metals' calculated surface energies exceed their liquids' measured surface tensions), and were 0.76 J/m² too high on average, most of all on nitrides, SiC and diamond, and their differences were worse than predicting none (1.04 against 0.54 J/m²). The dipole is unchecked. Where two metals' barriers were calculated to differ by 0.65 eV or more, the measured difference was typically a third of that, so a ranking of metals is the calculation's, and may not hold in real contacts. The 25 electron barriers that were calculated at 0.6 eV or less, with 1.5 eV or more for holes, were 0.5 eV too low on average. About a fifth of the library was added after this comparison: most of its magnets, ordered alloys and semimetals, every crystal of over 24 atoms, and those with Pr, Nd or a noble gas. Eleven electron barriers with those metals, seven of them Cr's, were then 0.77 eV off, or 0.43 without Cr on BN, which was 2.2 eV too low. Three more were stopped unfinished.", "properties": {"electron barrier": {"bar": "missed, with an error in a change of substrate of 0.63 eV, against a bar of 0.40 and 1.31 for predicting no change", "least_change_taken_as_resolved": "0.65 eV"}, "hole barrier": {"bar": "missed, with an error in a change of substrate of 0.80 eV, against a bar of 0.40 and 1.71 for predicting no change", "least_change_taken_as_resolved": "0.8 eV"}}, "failed": {"a barrier's change between two metals on one substrate": "an error of 0.44 eV, against a bar of 0.40 and 0.38 for predicting no change", "work of separation": "an error in a change of 1.04 J/m², against a bar of 0.45 and 0.54 for predicting no change"}}, "known_limit": "Against measurements of liquid metals on crystals with a gap, this method's works of separation did worse than predicting no change. They are those of ideal, clean faces, and can be many times the measured ones, above all on diamond, SiC and nitrides. Our DFT code often warns that a k-mesh, which is shifted off Γ, lacks the crystal's symmetry. For 107 bulk crystals with that warning, the HSE06 gaps were within 0.1 eV of VASP's. Its effect on the slabs is untested.", "warnings": ["Nothing tests how far the two crystals would react in time, or whether this interface could be grown. Other faces, endings or oxygen contents can give very different values."], "caution": "Some of these results are doubtful; see the notes after them.", "substrate": {"formula": "ZnGa2Se4", "space_group": "I-4", "lattice_lengths_A": [5.533, 5.533, 10.876], "face": "(100)", "cells_in_the_ending": 1, "outer_planes_before_relaxing": "Se₂, ZnGa₂ at 1.5 Å, Se₄ at 2.9 Å (the cut goes through a plane of Se₄, and leaves it partly filled, with Se₂)", "on_the_relaxed_bare_face": "each element's outermost atom lies at a depth of 0.0 Å for Se, 1.3 Å for Ga and 1.8 Å for Zn", "hse06_gap_eV": 2.43, "r2scan_rvv10_gap_without_spin_orbit_coupling_eV": 2.05, "spin_orbit_coupling_included": true, "bare_ionisation_energy_eV": 6.77, "bare_electron_affinity_eV": 4.34}, "film": {"formula": "ThTe", "space_group": "Pm-3m", "lattice_lengths_A": [3.852, 3.852, 3.852], "face": "(100)", "cells_in_the_ending": 1, "outer_planes_before_relaxing": "Th, Te at 1.9 Å", "on_the_relaxed_bare_face": "each element's outermost atom lies at a depth of 0.0 Å for Th and 1.8 Å for Te", "note": "The lattice lengths are the unstrained crystal's, and the bare levels the strained film's.", "bare_work_function_eV": 3.98}, "fit": "4 cells of ThTe(100) on 1 of ZnGa₂Se₄(100), with [011] along [010], in 60.2 Å² and 73 atoms; the film is strained by +1.6% and −0.2% in the plane and −0.4% along its normal", "values": {"electron_barrier_eV": 0.78, "hole_barrier_eV": 1.65, "work_of_separation_J_per_m2": 2.77, "shortest_distance_across_A": 2.93, "interface_dipole_eV": -1.14}, "standard_errors": {}, "definitions": {"electron_barrier_eV": "The substrate's conduction edge less the Fermi level.", "hole_barrier_eV": "The Fermi level less the substrate's valence edge.", "work_of_separation_J_per_m2": "The energy to part the interface into two relaxed slabs, with the film still strained.", "shortest_distance_across_A": "The shortest distance between an atom of the substrate and one of the film.", "interface_dipole_eV": "How far joining raises the film's levels against the substrate's, from where a common vacuum level puts them."}, "search": ["the learned potential PET-MAD, with D3's dispersion, relaxed 32 placings of 2 pairs of endings, and has a work of separation of 2.55 J/m² for this one", "ZnGa₂Se₄ ends, before relaxing and in one cell of its face, in Se₂, ZnGa₂ at 1.5 Å, Se₄ at 2.9 Å (the cut goes through a plane of Se₄, and leaves it partly filled, with Se₂)", "ThTe ends, before relaxing and in one cell of its face, in Th, Te at 1.9 Å"], "other_endings": [], "bonding": "shortest distance across 2.93 Å (Th–Se, the film's atom first); contacts within 1.17 times their covalent radii and 0.7 Å of both atoms' shortest: Th–Se 19.9 per nm² at 2.93–3.50 Å, Th–Ga 10.0 per nm² at 2.97–3.60 Å, Th–Zn 6.6 per nm² at 3.21–3.37 Å", "structure": {"cell_A": [[5.533, 0.0, 0.0], [0.0, 10.876, 0.0], [0.0, 0.0, 43.2]], "symbols": "Se Se Zn Ga Ga Se Se Se Se Zn Ga Ga Se Se Se Se Zn Ga Ga Se Se Se Se Zn Ga Ga Se Se Se Se Zn Ga Ga Se Se Se Se Zn Ga Ga Se Se Se Se Zn Ga Ga Se Se Te Th Te Th Te Th Te Th Te Th Te Th Te Th Te Th Te Th Te Th Te Th Te Th", "substrate_atoms": 49, "positions_from_the_learned_potential_A": [[1.45, 1.27, 6.74], [4.11, 4.16, 6.85], [0.33, 0.43, 8.58], [5.2, 5.01, 8.67], [2.74, 2.65, 8.09], [4.11, 6.92, 9.61], [1.46, 9.43, 9.66], [1.4, 3.94, 9.8], [4.12, 1.5, 9.81], [2.76, 5.48, 11.12], [2.79, 10.86, 11.11], [0.01, 8.17, 11.13], [1.34, 1.43, 12.42], [4.23, 4.01, 12.45], [4.06, 9.43, 12.56], [1.44, 6.89, 12.6], [0.0, 0.0, 13.89], [0.0, 5.44, 13.89], [2.77, 2.72, 13.89], [4.1, 6.89, 15.19], [1.47, 9.43, 15.22], [1.29, 3.99, 15.33], [4.2, 1.45, 15.36], [2.77, 5.44, 16.66], [2.77, 0.0, 16.66], [0.0, 8.16, 16.66], [1.33, 1.45, 17.95], [4.24, 3.99, 17.99], [4.06, 9.43, 18.09], [1.44, 6.89, 18.13], [0.0, 0.0, 19.42], [0.0, 5.44, 19.42], [2.77, 2.72, 19.42], [4.09, 6.94, 20.65], [1.45, 9.33, 20.67], [1.33, 4.04, 20.9], [4.19, 1.43, 20.93], [2.79, 5.59, 22.19], [2.77, 10.74, 22.09], [5.51, 8.12, 22.16], [1.19, 1.02, 23.5], [4.36, 4.36, 23.59], [4.14, 9.43, 23.65], [1.34, 6.92, 23.72], [1.54, 9.26, 25.03], [4.14, 6.73, 25.66], [2.74, 2.73, 23.9], [1.42, 3.93, 25.65], [4.13, 1.35, 25.57], [1.4, 9.43, 36.46], [4.17, 9.43, 34.75], [1.4, 9.44, 32.71], [4.17, 9.43, 30.82], [1.41, 9.44, 28.82], [4.18, 9.5, 26.85], [1.4, 3.99, 36.46], [4.17, 3.99, 34.75], [1.4, 4.0, 32.71], [4.17, 4.01, 30.85], [1.39, 3.99, 28.99], [4.17, 3.97, 26.89], [4.16, 1.27, 36.46], [1.4, 1.27, 34.75], [4.17, 1.28, 32.71], [1.4, 1.26, 30.82], [4.17, 1.28, 28.98], [1.38, 1.16, 26.82], [4.16, 6.71, 36.46], [1.4, 6.71, 34.75], [4.17, 6.72, 32.71], [1.4, 6.73, 30.82], [4.16, 6.72, 28.87], [1.37, 6.71, 26.86]], "relaxed_positions_A": [[1.45, 1.27, 6.74], [4.11, 4.16, 6.85], [0.33, 0.43, 8.58], [5.2, 5.01, 8.67], [2.74, 2.65, 8.09], [4.11, 6.92, 9.61], [1.46, 9.43, 9.66], [1.4, 3.94, 9.8], [4.12, 1.5, 9.81], [2.76, 5.48, 11.12], [2.79, 10.86, 11.11], [0.01, 8.17, 11.13], [1.34, 1.43, 12.42], [4.23, 4.01, 12.45], [4.06, 9.43, 12.56], [1.44, 6.89, 12.6], [0.0, 0.0, 13.89], [0.0, 5.44, 13.89], [2.77, 2.72, 13.89], [4.1, 6.89, 15.19], [1.47, 9.43, 15.22], [1.29, 3.99, 15.33], [4.2, 1.45, 15.36], [2.77, 5.44, 16.66], [2.77, 0.0, 16.66], [0.0, 8.16, 16.66], [1.33, 1.45, 17.95], [4.24, 3.99, 17.99], [4.06, 9.43, 18.09], [1.44, 6.89, 18.13], [0.0, 0.0, 19.42], [0.0, 5.44, 19.42], [2.77, 2.72, 19.42], [4.09, 6.94, 20.64], [1.44, 9.33, 20.67], [1.33, 4.04, 20.89], [4.19, 1.42, 20.9], [2.77, 5.61, 22.21], [2.77, 10.73, 22.09], [5.51, 8.11, 22.18], [1.2, 1.07, 23.43], [4.34, 4.36, 23.55], [4.14, 9.44, 23.64], [1.35, 6.95, 23.75], [1.51, 9.35, 25.12], [4.17, 6.78, 25.8], [2.77, 2.72, 23.92], [1.4, 3.95, 25.61], [4.17, 1.34, 25.53], [1.4, 9.45, 36.46], [4.17, 9.44, 34.75], [1.41, 9.46, 32.71], [4.17, 9.45, 30.81], [1.41, 9.45, 28.87], [4.18, 9.6, 26.88], [1.4, 4.01, 36.46], [4.17, 4.01, 34.75], [1.41, 4.02, 32.71], [4.17, 4.02, 30.84], [1.41, 4.02, 29.0], [4.16, 3.94, 26.89], [4.17, 1.29, 36.46], [1.4, 1.29, 34.75], [4.17, 1.3, 32.71], [1.41, 1.29, 30.84], [4.17, 1.31, 29.01], [1.42, 1.27, 26.92], [4.17, 6.73, 36.46], [1.4, 6.73, 34.75], [4.17, 6.74, 32.71], [1.41, 6.75, 30.81], [4.17, 6.76, 28.9], [1.4, 6.66, 26.88]], "largest_force_eV_per_A": 0.028}, "notes_on_the_results": {"warnings": ["ZnGa₂Se₄'s bare levels, and so the dipole, are those of its partly filled plane, and may be far from a real surface's. So may the line-up, where the crystals hardly bond.", "The joined cell has rearranged, moving an atom of Zn in ZnGa₂Se₄ by 2.2 Å, and another search could end elsewhere.", "The crystals have begun to react or mix, and the values include that. These atoms have lost at least half of their shortest bonds to their own crystal, and are bonded to the other: 1 Ga of ZnGa₂Se₄ (from Se to Th), 1 Se of ZnGa₂Se₄ (from Ga to Th) and 1 Se of ZnGa₂Se₄ (from Zn to Th)."]}, "run_times": ["structure search with the learned potential PET-MAD and D3 (73 atoms): 171 s on 16 vCPUs (AMD EPYC).", "r²SCAN+rVV10 potentials and edges of a bulk crystal in our DFT code (7 atoms): 11 s on 16 vCPUs (AMD EPYC).", "HSE06 band edges of a bulk crystal in our DFT code (7 atoms): 11 s on 16 vCPUs (AMD EPYC).", "r²SCAN+rVV10 relaxation of a slab in our DFT code, 2 runs (49 to 73 atoms): 57 to 251 s each on 16 vCPUs (AMD EPYC).", "r²SCAN+rVV10 single point of a slab in our DFT code, 2 runs (49 to 73 atoms): 82 to 170 s each on 16 vCPUs (AMD EPYC).", "r²SCAN+rVV10 relaxation of a slab in our DFT code (24 atoms): 136 s on 16 vCPUs (Intel Xeon).", "r²SCAN+rVV10 single point of a slab in our DFT code (24 atoms): 111 s on 16 vCPUs (AMD EPYC)."]}